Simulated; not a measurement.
{"material": "Cmc2₁ Zn₂PN₃(100) on Fm-3m HfO₂(110)", "family": "junctions of semiconductors and insulators", "design": {"substrate": "HfO2 Fm-3m", "film": "Zn2PN3", "fit": 1}, "method": "One abrupt interface between two stoichiometric slabs in vacuum, at 0 K, with the film strained to the substrate. Indices are on the axes of each space group's standard setting. Each crystal was relaxed beforehand in r²SCAN+rVV10 in VASP. The learned potential PET-MAD ranked its faces and endings, and with D3 chose the arrangement, and but for magnetic metals and some other magnets set the film's thinning and inner displacements and each slab's far face, which DFT holds as they are. r²SCAN+rVV10 in our DFT code (PAW, 480 eV, dipole correction) relaxed up to 6 Å on each side of the interface, and the same atoms of each slab alone, for up to three pairs of endings. The values are those of the pair with the highest work of separation less the cost of its two cuts, which is the potential's less what the bare slabs gain in DFT. Band edges are those of the unstrained bulk crystals in HSE06, plus any spin–orbit shift from r²SCAN in VASP, lined up by the atoms' potentials in each slab's middle, and followed to the interface along any field there.", "check_against_measurements": {"summary": "The valence offsets were compared with published measurements on 103 pairs, whatever face was measured, and the conduction offsets on 40, many of them derived from measured gaps. They were 0.91 and 0.93 eV off (root mean square). Half of the valence offsets were within 0.38 eV, but 19 missed by over 1 eV, and the worst by 3.9 eV. Sorted afterwards, those with a face that is said to be made neutral by a partly filled plane, or with a warning of a field, did no better than predicting no change, and those with a gap of over 6 eV were about 1.2 eV off. The work and the dipole are unchecked. About a fifth of the library was added after this comparison: most of its magnets, ordered alloys and semimetals, every crystal of over 24 atoms, and those with Pr, Nd or a noble gas.", "properties": {"valence offset": {"bar": "missed, with a mean error in a change of 0.92 eV, against a bar of 0.35 and 1.76 for predicting no change", "least_change_taken_as_resolved": "0.95 eV"}, "conduction offset": {"bar": "missed, with a mean error in a change of 0.70 eV, against a bar of 0.35 and 1.42 for predicting no change", "least_change_taken_as_resolved": "0.95 eV"}}}, "known_limit": "Our DFT code often warns that a k-mesh, which is shifted off Γ, lacks the crystal's symmetry. For 107 bulk crystals with that warning, the HSE06 gaps were within 0.1 eV of VASP's. Its effect on the slabs is untested.", "warnings": ["Nothing tests how far the two crystals would react in time, or whether this interface could be grown. Other faces, endings or oxygen contents can give very different values."], "substrate": {"formula": "HfO2", "space_group": "Fm-3m", "lattice_lengths_A": [5.038, 5.038, 5.038], "face": "(110)", "cells_in_the_ending": 1, "outer_planes_before_relaxing": "HfO₂, HfO₂ at 1.8 Å", "on_the_relaxed_bare_face": "each element's outermost atom lies at a depth of 0.0 Å for O and 0.3 Å for Hf", "hse06_gap_eV": 5.43, "r2scan_rvv10_gap_without_spin_orbit_coupling_eV": 4.29, "spin_orbit_coupling_included": true, "bare_ionisation_energy_eV": 6.61, "bare_electron_affinity_eV": 1.18}, "film": {"formula": "Zn2PN3", "space_group": "Cmc2_1", "lattice_lengths_A": [9.309, 5.438, 4.92], "face": "(100)", "cells_in_the_ending": 1, "outer_planes_before_relaxing": "Zn₂N₂, P₂N₂ at 1.5 Å, Zn₂N₂ at 3.0 Å", "on_the_relaxed_bare_face": "each element's outermost atom lies at a depth of 0.0 Å for N, 0.1 Å for Zn and 1.3 Å for P", "note": "The lattice lengths are the unstrained crystal's, and the bare levels the strained film's.", "hse06_gap_eV": 4.21, "r2scan_rvv10_gap_without_spin_orbit_coupling_eV": 3.13, "spin_orbit_coupling_included": true, "bare_ionisation_energy_eV": 6.09, "bare_electron_affinity_eV": 1.88}, "fit": "2 cells of Zn₂PN₃(100) on 3 of HfO₂(110), with [001] along [001], in 53.8 Å² and 195 atoms; the film is strained by +2.4% and −1.7% in the plane and +0.1% along its normal", "values": {"valence_offset_eV": 1.44, "conduction_offset_eV": 0.22, "work_of_separation_J_per_m2": 1.42, "shortest_distance_across_A": 1.94, "interface_dipole_eV": 0.92, "alignment": "staggered (type II), with the lower conduction edge in HfO₂ and the higher valence edge in Zn₂PN₃"}, "standard_errors": {}, "definitions": {"valence_offset_eV": "The film's valence edge less the substrate's.", "conduction_offset_eV": "The film's conduction edge less the substrate's.", "work_of_separation_J_per_m2": "The energy to part the interface into two relaxed slabs, with the film still strained.", "shortest_distance_across_A": "The shortest distance between an atom of the substrate and one of the film.", "interface_dipole_eV": "How far joining raises the film's levels against the substrate's, from where a common vacuum level puts them."}, "search": ["the learned potential PET-MAD, with D3's dispersion, relaxed 32 placings, and has a work of separation of 1.44 J/m² for this one", "HfO₂ ends, before relaxing and in one cell of its face, in HfO₂, HfO₂ at 1.8 Å", "Zn₂PN₃ ends, before relaxing and in one cell of its face, in Zn₂N₂, P₂N₂ at 1.5 Å, Zn₂N₂ at 3.0 Å"], "other_endings": [], "bonding": "shortest distance across 1.94 Å (Zn–O, the film's atom first); contacts within 1.17 times their covalent radii and 0.7 Å of both atoms' shortest: Zn–O 9.3 per nm² at 1.94–2.13 Å, N–Hf 5.6 per nm² at 2.24–2.47 Å", "structure": {"cell_A": [[0.0, 5.038, 0.0], [-10.687, 0.0, 0.0], [0.0, 0.0, 50.4]], "symbols": "Hf O O Hf O O Hf O O Hf O O Hf O O Hf O O Hf O O Hf O O Hf O O Hf O O Hf O O Hf O O Hf O O Hf O O Hf O O Hf O O Hf O O Hf O O Hf O O Hf O O Hf O O Hf O O Hf O O Hf O O Hf O O Hf O O Hf O O Hf O O Hf O O Hf O O Hf O O Hf O O Hf O O Zn Zn N N P P N N N N Zn Zn Zn Zn N N P P N N N N Zn Zn Zn Zn N N P P N N N N Zn Zn Zn Zn N N P P N N N N Zn Zn Zn Zn N N P P N N N N Zn Zn Zn Zn N N P P N N N N Zn Zn Zn Zn N N P P N N N N Zn Zn Zn Zn N N P P N N N N Zn Zn", "substrate_atoms": 99, "positions_from_the_learned_potential_A": [[-3.56, 5.03, 7.01], [-5.34, 1.21, 6.76], [-5.34, 3.82, 6.76], [-5.34, 2.52, 8.41], [-3.56, 3.76, 8.58], [-7.12, 1.26, 8.58], [-7.13, 0.0, 10.44], [-5.34, 1.26, 10.36], [-5.34, 3.78, 10.36], [-5.34, 2.52, 12.15], [-7.12, 3.78, 12.15], [-3.56, 1.26, 12.15], [-7.12, 0.0, 13.93], [-5.34, 1.26, 13.93], [-5.34, 3.78, 13.93], [-5.34, 2.52, 15.71], [-7.12, 3.78, 15.71], [-7.12, 1.26, 15.71], [-7.12, 0.0, 17.49], [-5.34, 1.26, 17.49], [-5.34, 3.78, 17.49], [-5.34, 2.52, 19.27], [-7.12, 3.78, 19.27], [-7.12, 1.26, 19.27], [-7.16, 5.01, 21.03], [-5.51, 1.22, 21.08], [-5.2, 3.73, 21.06], [-5.34, 2.49, 22.81], [-6.87, 4.04, 22.85], [-7.23, 1.51, 22.95], [-7.08, 0.19, 24.54], [-5.16, 1.12, 24.4], [-5.7, 3.76, 25.15], [-10.69, 5.03, 7.01], [-1.78, 1.21, 6.76], [-1.78, 3.82, 6.76], [-1.78, 2.52, 8.41], [-10.69, 3.76, 8.58], [-3.56, 1.26, 8.58], [-3.56, 0.0, 10.44], [-1.78, 1.26, 10.36], [-1.78, 3.78, 10.36], [-1.78, 2.52, 12.15], [-3.56, 3.78, 12.15], [-0.0, 1.26, 12.15], [-3.56, 0.0, 13.93], [-1.78, 1.26, 13.93], [-1.78, 3.78, 13.93], [-1.78, 2.52, 15.71], [-3.56, 3.78, 15.71], [-3.56, 1.26, 15.71], [-3.56, 0.0, 17.49], [-1.78, 1.26, 17.49], [-1.78, 3.78, 17.49], [-1.78, 2.52, 19.27], [-3.56, 3.78, 19.27], [-3.56, 1.26, 19.27], [-3.56, 0.04, 21.01], [-1.59, 1.22, 21.11], [-1.94, 3.71, 21.12], [-1.82, 2.5, 22.92], [-3.59, 3.82, 23.28], [-3.55, 1.56, 22.37], [-3.84, 4.75, 24.98], [-2.28, 1.03, 24.52], [-1.22, 3.56, 25.04], [-7.12, 5.03, 7.01], [-8.91, 1.21, 6.76], [-8.91, 3.82, 6.76], [-8.9, 2.52, 8.41], [-7.12, 3.76, 8.58], [-10.69, 1.26, 8.58], [-0.0, 0.0, 10.44], [-8.91, 1.26, 10.36], [-8.91, 3.78, 10.36], [-8.91, 2.52, 12.15], [0.0, 3.78, 12.15], [-7.12, 1.26, 12.15], [0.0, 0.0, 13.93], [-8.91, 1.26, 13.93], [-8.91, 3.78, 13.93], [-8.91, 2.52, 15.71], [0.0, 3.78, 15.71], [0.0, 1.26, 15.71], [0.0, 0.0, 17.49], [-8.91, 1.26, 17.49], [-8.91, 3.78, 17.49], [-8.91, 2.52, 19.27], [0.0, 3.78, 19.27], [0.0, 1.26, 19.27], [-10.68, 4.99, 21.0], [-8.95, 1.07, 21.1], [-8.87, 3.58, 21.14], [-8.97, 2.61, 22.98], [-0.14, 3.98, 22.81], [-10.67, 1.46, 23.15], [-10.58, 0.04, 24.62], [-8.85, 1.3, 24.97], [-8.87, 3.98, 24.39], [-9.36, 4.06, 43.56], [-0.2, 1.54, 43.56], [-9.07, 0.92, 43.64], [-0.49, 3.44, 43.64], [-1.25, 3.86, 42.29], [-8.32, 1.34, 42.29], [-1.45, 0.56, 42.27], [-8.11, 3.08, 42.27], [-0.49, 3.45, 40.91], [-9.08, 0.93, 40.91], [-0.3, 1.45, 40.69], [-9.26, 3.96, 40.69], [-1.24, 3.96, 39.14], [-8.33, 1.43, 39.14], [-1.07, 0.93, 38.94], [-8.49, 3.44, 38.94], [-9.27, 3.86, 37.59], [-0.3, 1.35, 37.59], [-9.48, 0.56, 37.59], [-0.1, 3.09, 37.59], [-8.49, 3.43, 36.25], [-1.07, 0.93, 36.25], [-8.32, 1.43, 36.06], [-1.24, 3.96, 36.05], [-9.25, 3.96, 34.47], [-0.31, 1.43, 34.47], [-9.09, 0.93, 34.28], [-0.48, 3.44, 34.28], [-1.25, 3.86, 32.93], [-8.31, 1.35, 32.93], [-1.47, 0.56, 32.93], [-8.12, 3.09, 32.93], [-0.49, 3.44, 31.59], [-9.12, 0.94, 31.61], [-0.34, 1.43, 31.35], [-9.28, 3.98, 31.44], [-1.26, 3.98, 29.84], [-8.29, 1.48, 29.89], [-1.1, 0.94, 29.56], [-8.49, 3.47, 29.73], [-9.21, 3.92, 28.36], [-0.21, 1.39, 28.28], [-9.41, 0.62, 28.41], [-0.07, 3.13, 28.34], [-8.48, 3.53, 27.03], [-0.75, 0.95, 26.82], [-8.38, 1.6, 26.86], [-1.29, 4.14, 27.04], [-4.02, 4.06, 43.56], [-5.55, 1.54, 43.56], [-3.73, 0.92, 43.64], [-5.84, 3.44, 43.64], [-6.59, 3.86, 42.29], [-2.98, 1.34, 42.29], [-6.8, 0.56, 42.27], [-2.77, 3.08, 42.27], [-5.83, 3.45, 40.91], [-3.73, 0.93, 40.91], [-5.65, 1.45, 40.69], [-3.92, 3.96, 40.69], [-6.59, 3.96, 39.14], [-2.98, 1.43, 39.14], [-6.41, 0.93, 38.94], [-3.15, 3.44, 38.94], [-3.92, 3.86, 37.59], [-5.64, 1.35, 37.59], [-4.14, 0.56, 37.59], [-5.44, 3.09, 37.59], [-3.15, 3.43, 36.25], [-6.41, 0.93, 36.25], [-2.98, 1.43, 36.06], [-6.58, 3.96, 36.05], [-3.91, 3.96, 34.47], [-5.65, 1.43, 34.47], [-3.74, 0.93, 34.28], [-5.82, 3.44, 34.28], [-6.6, 3.86, 32.93], [-2.97, 1.35, 32.93], [-6.81, 0.56, 32.93], [-2.77, 3.09, 32.93], [-5.8, 3.43, 31.6], [-3.72, 0.93, 31.57], [-5.63, 1.43, 31.37], [-3.9, 3.95, 31.35], [-6.58, 3.96, 29.85], [-3.03, 1.42, 29.71], [-6.43, 0.91, 29.63], [-3.14, 3.42, 29.56], [-3.97, 3.87, 28.25], [-5.7, 1.27, 28.22], [-4.21, 0.51, 28.26], [-5.43, 3.02, 28.29], [-3.21, 3.62, 26.82], [-6.54, 0.87, 26.91], [-2.21, 2.05, 26.15], [-6.59, 3.85, 26.93]], "relaxed_positions_A": [[-3.56, 5.03, 7.01], [-5.34, 1.21, 6.76], [-5.34, 3.82, 6.76], [-5.34, 2.52, 8.41], [-3.56, 3.76, 8.58], [-7.12, 1.26, 8.58], [-7.13, 0.0, 10.44], [-5.34, 1.26, 10.36], [-5.34, 3.78, 10.36], [-5.34, 2.52, 12.15], [-7.12, 3.78, 12.15], [-3.56, 1.26, 12.15], [-7.12, 0.0, 13.93], [-5.34, 1.26, 13.93], [-5.34, 3.78, 13.93], [-5.34, 2.52, 15.71], [-7.12, 3.78, 15.71], [-7.12, 1.26, 15.71], [-7.12, 0.0, 17.49], [-5.34, 1.26, 17.49], [-5.34, 3.78, 17.49], [-5.34, 2.52, 19.27], [-7.12, 3.78, 19.27], [-7.12, 1.26, 19.27], [-7.16, 5.01, 21.04], [-5.49, 1.2, 21.08], [-5.22, 3.72, 21.05], [-5.34, 2.5, 22.82], [-6.89, 4.04, 22.84], [-7.22, 1.51, 22.92], [-7.07, 0.21, 24.53], [-5.14, 1.1, 24.36], [-5.68, 3.73, 25.07], [-10.69, 5.03, 7.01], [-1.78, 1.21, 6.76], [-1.78, 3.82, 6.76], [-1.78, 2.52, 8.41], [-10.69, 3.76, 8.58], [-3.56, 1.26, 8.58], [-3.56, 0.0, 10.44], [-1.78, 1.26, 10.36], [-1.78, 3.78, 10.36], [-1.78, 2.52, 12.15], [-3.56, 3.78, 12.15], [0.0, 1.26, 12.15], [-3.56, 0.0, 13.93], [-1.78, 1.26, 13.93], [-1.78, 3.78, 13.93], [-1.78, 2.52, 15.71], [-3.56, 3.78, 15.71], [-3.56, 1.26, 15.71], [-3.56, 0.0, 17.49], [-1.78, 1.26, 17.49], [-1.78, 3.78, 17.49], [-1.78, 2.52, 19.27], [-3.56, 3.78, 19.27], [-3.56, 1.26, 19.27], [-3.56, 0.04, 21.05], [-1.6, 1.2, 21.09], [-1.92, 3.7, 21.09], [-1.81, 2.51, 22.92], [-3.58, 3.87, 23.21], [-3.55, 1.61, 22.34], [-3.82, 4.73, 24.95], [-2.26, 1.01, 24.47], [-1.25, 3.53, 24.97], [-7.12, 5.03, 7.01], [-8.91, 1.21, 6.76], [-8.91, 3.82, 6.76], [-8.9, 2.52, 8.41], [-7.12, 3.76, 8.58], [-10.69, 1.26, 8.58], [-0.0, 0.0, 10.44], [-8.91, 1.26, 10.36], [-8.91, 3.78, 10.36], [-8.91, 2.52, 12.15], [0.0, 3.78, 12.15], [-7.12, 1.26, 12.15], [0.0, 0.0, 13.93], [-8.91, 1.26, 13.93], [-8.91, 3.78, 13.93], [-8.91, 2.52, 15.71], [0.0, 3.78, 15.71], [0.0, 1.26, 15.71], [0.0, 0.0, 17.49], [-8.91, 1.26, 17.49], [-8.91, 3.78, 17.49], [-8.91, 2.52, 19.27], [0.0, 3.78, 19.27], [0.0, 1.26, 19.27], [-10.68, 4.99, 21.01], [-8.95, 1.07, 21.07], [-8.87, 3.58, 21.13], [-8.96, 2.62, 23.0], [-0.14, 3.96, 22.8], [-10.67, 1.44, 23.09], [-10.6, 0.06, 24.6], [-8.86, 1.33, 24.93], [-8.88, 4.02, 24.38], [-9.37, 4.02, 43.52], [-0.21, 1.5, 43.52], [-9.08, 0.88, 43.6], [-0.5, 3.4, 43.61], [-1.25, 3.82, 42.25], [-8.33, 1.3, 42.25], [-1.46, 0.52, 42.24], [-8.12, 3.04, 42.23], [-0.5, 3.41, 40.87], [-9.09, 0.89, 40.87], [-0.31, 1.41, 40.65], [-9.27, 3.92, 40.65], [-1.25, 3.92, 39.11], [-8.33, 1.39, 39.1], [-1.08, 0.89, 38.9], [-8.5, 3.4, 38.9], [-9.28, 3.82, 37.55], [-0.31, 1.31, 37.56], [-9.49, 0.52, 37.56], [-0.11, 3.05, 37.56], [-8.5, 3.39, 36.21], [-1.08, 0.89, 36.21], [-8.33, 1.39, 36.02], [-1.25, 3.92, 36.01], [-9.26, 3.92, 34.44], [-0.32, 1.39, 34.43], [-9.1, 0.89, 34.24], [-0.49, 3.4, 34.24], [-1.26, 3.82, 32.9], [-8.32, 1.31, 32.9], [-1.48, 0.52, 32.9], [-8.13, 3.05, 32.9], [-0.5, 3.4, 31.54], [-9.12, 0.9, 31.57], [-0.35, 1.4, 31.33], [-9.29, 3.94, 31.41], [-1.27, 3.94, 29.81], [-8.29, 1.44, 29.85], [-1.11, 0.9, 29.52], [-8.5, 3.43, 29.69], [-9.22, 3.89, 28.32], [-0.22, 1.35, 28.25], [-9.43, 0.58, 28.37], [-0.07, 3.09, 28.3], [-8.49, 3.5, 26.98], [-0.75, 0.92, 26.77], [-8.39, 1.57, 26.84], [-1.29, 4.1, 27.02], [-4.03, 4.02, 43.52], [-5.56, 1.5, 43.52], [-3.74, 0.88, 43.6], [-5.85, 3.4, 43.61], [-6.6, 3.82, 42.25], [-2.99, 1.3, 42.25], [-6.81, 0.52, 42.24], [-2.78, 3.04, 42.23], [-5.84, 3.41, 40.87], [-3.74, 0.89, 40.87], [-5.66, 1.41, 40.65], [-3.93, 3.92, 40.65], [-6.6, 3.92, 39.11], [-2.99, 1.39, 39.1], [-6.42, 0.89, 38.9], [-3.16, 3.4, 38.9], [-3.93, 3.82, 37.55], [-5.65, 1.31, 37.56], [-4.15, 0.52, 37.56], [-5.45, 3.05, 37.56], [-3.16, 3.39, 36.21], [-6.42, 0.89, 36.21], [-2.99, 1.39, 36.02], [-6.59, 3.92, 36.01], [-3.92, 3.92, 34.44], [-5.66, 1.39, 34.43], [-3.75, 0.89, 34.24], [-5.83, 3.4, 34.24], [-6.61, 3.82, 32.9], [-2.98, 1.31, 32.9], [-6.82, 0.52, 32.9], [-2.78, 3.05, 32.9], [-5.82, 3.39, 31.55], [-3.73, 0.89, 31.52], [-5.64, 1.39, 31.33], [-3.91, 3.92, 31.33], [-6.59, 3.92, 29.81], [-3.04, 1.38, 29.68], [-6.43, 0.87, 29.57], [-3.15, 3.39, 29.52], [-3.98, 3.84, 28.21], [-5.7, 1.24, 28.17], [-4.22, 0.47, 28.21], [-5.43, 2.97, 28.24], [-3.22, 3.58, 26.78], [-6.53, 0.84, 26.84], [-2.22, 2.02, 26.12], [-6.59, 3.8, 26.88]], "largest_force_eV_per_A": 0.154}, "run_times": ["structure search with the learned potential PET-MAD and D3 (195 atoms): 654 s on 16 vCPUs (Intel Xeon).", "r²SCAN+rVV10 potentials and edges of a bulk crystal in our DFT code, 2 runs (3 to 12 atoms): 5 to 7 s each on 16 vCPUs (AMD EPYC, Intel Xeon).", "HSE06 band edges of a bulk crystal in our DFT code, 2 runs (3 to 12 atoms): 8 to 9 s each on 16 vCPUs (AMD EPYC, Intel Xeon).", "r²SCAN+rVV10 relaxation of a slab in our DFT code, 3 runs (96 to 195 atoms): 154 to 1,471 s each on 16 vCPUs (AMD EPYC, Intel Xeon).", "r²SCAN+rVV10 single point of a slab in our DFT code, 3 runs (96 to 195 atoms): 63 to 167 s each on 16 vCPUs (AMD EPYC, Intel Xeon)."]}